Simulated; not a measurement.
{"series": "Single impacts of Xe on bare Pt(111), at 45° from the normal, aimed at point 2 of an evenly scattered sequence", "what_changes": "the impact's energy", "about": "These values are gathered from the members' own records, and the series may have further members that aren't given here. A pair of members is compared in the methods that have both. The methods disagree on it if two put it in opposite orders, each by more than any stated margin, and it's otherwise too close to tell if one is within that margin. Signs are counted likewise. A percentage is null where the mean size is within the margin. Agreement between methods doesn't show that they're right.", "quantities": [{"quantity": "the share of its energy that the projectile takes away, in %", "methods_and_checks": ["Each value is from one trajectory of a neutral atom into a slab at rest, by Born–Oppenheimer dynamics in VASP in the functional that is named. In r²SCAN this method passed our check against measured scattering and trapping of noble gases on Pt and W, which doesn't test damage or sputtering. The periodic cells are small, which can change what leaves and the damage. Such cells were tested against much larger ones with Ar, on a learned potential. Where either cell lost an atom off its top, both lost as many in about 70%. The counts of broken bonds differed by 28% of their mean. Bonds are judged by distance."], "members": [{"member": "4 eV", "note": "In r²SCAN: The Xe is reflected, and keeps 2.32 eV (58.0% of its energy). Nothing else leaves within 449 fs. No bond is left broken or new.", "r²SCAN": 58.0}, {"member": "6.8 eV", "note": "In r²SCAN: The Xe is reflected, and keeps 3.28 eV (48.3% of its energy). Nothing else leaves within 378 fs. No bond is left broken or new.", "r²SCAN": 48.3}, {"member": "14.3 eV", "note": "In r²SCAN: The Xe is reflected, and keeps 5.42 eV (37.9% of its energy). Nothing else leaves within 320 fs. No bond is left broken or new.", "r²SCAN": 37.9}]}, {"quantity": "the projectile's greatest depth beneath the host's highest atom, in Å", "methods_and_checks": ["Each value is from one trajectory of a neutral atom into a slab at rest, by Born–Oppenheimer dynamics in VASP in the functional that is named. In r²SCAN this method passed our check against measured scattering and trapping of noble gases on Pt and W, which doesn't test damage or sputtering."], "members": [{"member": "4 eV", "r²SCAN": -1.94}, {"member": "6.8 eV", "r²SCAN": -1.77}, {"member": "14.3 eV", "r²SCAN": -1.55}]}, {"quantity": "the greatest kinetic energy of any of the slab's atoms, in eV", "methods_and_checks": ["Each value is from one trajectory of a neutral atom into a slab at rest, by Born–Oppenheimer dynamics in VASP in the functional that is named. In r²SCAN this method passed our check against measured scattering and trapping of noble gases on Pt and W, which doesn't test damage or sputtering."], "members": [{"member": "4 eV", "r²SCAN": 0.53}, {"member": "6.8 eV", "r²SCAN": 1.78}, {"member": "14.3 eV", "r²SCAN": 6.05}]}, {"quantity": "the potential energy at the step with the greatest force on the projectile, in eV", "methods_and_checks": ["Single points in VASP on structures from one r²SCAN trajectory for each member, counted from the slab at rest and the projectile far away. All the methods share those structures, and what an impact leaves is partly chance, so their agreement doesn't make a jump between members a trend. No such energy has been checked against a measurement."], "members": [{"member": "4 eV", "r²SCAN": 1.85, "r²SCAN+rVV10": 1.52, "PBEsol": 1.31, "RPBE": 2.67}, {"member": "6.8 eV", "r²SCAN": 3.39, "r²SCAN+rVV10": 3.05, "PBEsol": 2.75, "RPBE": 4.27}, {"member": "14.3 eV", "r²SCAN": 7.42, "r²SCAN+rVV10": 7.07, "PBEsol": 6.66, "RPBE": 8.44}], "agreement": {"margin": 0.2, "all methods": {"on_each_member's_sign": {"agree": 3, "disagree": 0}, "on_each_pair's_order": {"agree": 3, "disagree": 0}}, "r²SCAN+rVV10 against r²SCAN": {"on_each_member's_sign": {"agree": 3, "disagree": 0}, "on_each_pair's_order": {"agree": 3, "disagree": 0}, "mean_difference": -0.34, "mean_absolute_difference_as_percent_of_the_mean_size": 8.1, "mean_absolute_difference_in_changes_between_members_as_percent_of_their_mean_size": 0.4}, "PBEsol against r²SCAN": {"on_each_member's_sign": {"agree": 3, "disagree": 0}, "on_each_pair's_order": {"agree": 3, "disagree": 0}, "mean_difference": -0.647, "mean_absolute_difference_as_percent_of_the_mean_size": 15.3, "mean_absolute_difference_in_changes_between_members_as_percent_of_their_mean_size": 3.9}, "RPBE against r²SCAN": {"on_each_member's_sign": {"agree": 3, "disagree": 0}, "on_each_pair's_order": {"agree": 3, "disagree": 0}, "mean_difference": 0.907, "mean_absolute_difference_as_percent_of_the_mean_size": 21.5, "mean_absolute_difference_in_changes_between_members_as_percent_of_their_mean_size": 3.6}}}]}